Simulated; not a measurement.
{"formula": "Zr5ZnBi3", "space_group": "P6_3/mcm", "property": "Bader charges", "method": {"name": "r²SCAN, with Bader's analysis of the density", "program": "our DFT code", "known_error": "In our tests on over 100 crystals, our DFT code's and VASP's mean charges of an element differed by 0.01 e in the median, and by about 0.3 e at most, in perchlorates, where our DFT code's match a calculation with all the electrons."}, "notes": ["Sites are numbered by element in the order of the structure's list, and are given only where an element's atoms differ by 0.05 e or more.", "A Bader charge is not an oxidation state: in a salt it's usually smaller, and in an alloy it also counts how the atoms share the space.", "Our own script averages the atoms' charges, and gives any maximum of the density on a bond between two like atoms of a non-metal or metalloid to those atoms.", "Electrons between the atoms, as in an electride, count as an atom's unless the density has a maximum there.", "The values leave out spin–orbit coupling."], "structure": {"cell": {"a": 8.81, "c": 5.925}, "sites": [["Zr", "4d", "1/3", "2/3", 0], ["Zr", "6g", 0.2638, 0, 0.25], ["Zn", "2b", 0, 0, 0], ["Bi", "6g", 0.6142, 0, 0.25]], "relaxed_in": "r²SCAN", "starting_structure": "a guess, made by putting other elements into another crystal's structure, and relaxing or resizing it with learned potentials"}, "values": {"mean_charges_e": {"Zr": 1.08, "Zn": -1.14, "Bi": -1.42}, "charges_of_unlike_sites_e": {"Zr1": 0.86, "Zr2": 1.23}, "mean_basin_volumes_Å3": {"Zr": 17.3, "Zn": 20.0, "Bi": 30.8}}, "ground_state": {"method": "r²SCAN", "program": "our DFT code", "energy_above_hull_meV_per_atom": 0, "magnetic_order": "none"}, "run_times": {"this_property": ["Our DFT code, r²SCAN single point with Bader charges (18 atoms, 324 k-points): 21 s on 16 vCPUs (AMD EPYC)."]}}